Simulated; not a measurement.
{"material": "Pna2₁ MgGeN₂(100) on Pnma Ca₂GeO₄(100)", "family": "junctions of semiconductors and insulators", "design": {"substrate": "Ca2GeO4", "film": "MgGeN2", "fit": 1}, "method": "One abrupt interface between two stoichiometric slabs in vacuum, at 0 K, with the film strained to the substrate. Indices are on the axes of each space group's standard setting. Each crystal was relaxed beforehand in r²SCAN+rVV10 in VASP. The learned potential PET-MAD ranked its faces and endings, and with D3 chose the arrangement, and but for magnetic metals and some other magnets set the film's thinning and inner displacements and each slab's far face, which DFT holds as they are. r²SCAN+rVV10 in our DFT code (PAW, 480 eV, dipole correction) relaxed up to 6 Å on each side of the interface, and the same atoms of each slab alone, for up to three pairs of endings. The values are those of the pair with the highest work of separation less the cost of its two cuts, which is the potential's less what the bare slabs gain in DFT. Band edges are those of the unstrained bulk crystals in HSE06, plus any spin–orbit shift from r²SCAN in VASP, lined up by the atoms' potentials in each slab's middle, and followed to the interface along any field there.", "check_against_measurements": {"summary": "The valence offsets were compared with published measurements on 103 pairs, whatever face was measured, and the conduction offsets on 40, many of them derived from measured gaps. They were 0.91 and 0.93 eV off (root mean square). Half of the valence offsets were within 0.38 eV, but 19 missed by over 1 eV, and the worst by 3.9 eV. Sorted afterwards, those with a face that is said to be made neutral by a partly filled plane, or with a warning of a field, did no better than predicting no change, and those with a gap of over 6 eV were about 1.2 eV off. The work and the dipole are unchecked. About a fifth of the library was added after this comparison: most of its magnets, ordered alloys and semimetals, every crystal of over 24 atoms, and those with Pr, Nd or a noble gas.", "properties": {"valence offset": {"bar": "missed, with a mean error in a change of 0.92 eV, against a bar of 0.35 and 1.76 for predicting no change", "least_change_taken_as_resolved": "0.95 eV"}, "conduction offset": {"bar": "missed, with a mean error in a change of 0.70 eV, against a bar of 0.35 and 1.42 for predicting no change", "least_change_taken_as_resolved": "0.95 eV"}}}, "warnings": ["Only those faces of Ca₂GeO₄ that have small cells were tried, so it may have one of lower energy.", "Nothing tests how far the two crystals would react in time, or whether this interface could be grown. Other faces, endings or oxygen contents can give very different values."], "substrate": {"formula": "Ca2GeO4", "space_group": "Pnma", "lattice_lengths_A": [11.354, 6.769, 5.237], "face": "(100)", "cells_in_the_ending": 1, "outer_planes_before_relaxing": "Ca, O₂ at 0.6 Å, GeO at 1.4 Å, O at 2.0 Å", "on_the_relaxed_bare_face": "each element's outermost atom lies at a depth of 0.0 Å for Ca, 0.4 Å for O and 1.1 Å for Ge", "hse06_gap_eV": 5.45, "r2scan_rvv10_gap_without_spin_orbit_coupling_eV": 4.23, "spin_orbit_coupling_included": true, "bare_ionisation_energy_eV": 5.59, "bare_electron_affinity_eV": 0.14}, "film": {"formula": "MgGeN2", "space_group": "Pna2_1", "lattice_lengths_A": [5.491, 6.593, 5.162], "face": "(100)", "cells_in_the_ending": 1, "outer_planes_before_relaxing": "MgGeN₂, MgGeN₂ at 1.0 Å, MgGeN₂ at 2.9 Å", "on_the_relaxed_bare_face": "each element's outermost atom lies at a depth of 0.0 Å for N, 0.1 Å for Mg and 0.5 Å for Ge", "note": "The lattice lengths are the unstrained crystal's, and the bare levels the strained film's.", "hse06_gap_eV": 4.17, "r2scan_rvv10_gap_without_spin_orbit_coupling_eV": 3.33, "spin_orbit_coupling_included": true, "bare_ionisation_energy_eV": 6.46, "bare_electron_affinity_eV": 2.29}, "fit": "1 cell of MgGeN₂(100) on 1 of Ca₂GeO₄(100), with [001] along [001], in 35.5 Å² and 112 atoms; the film is strained by +2.7% and +1.5% in the plane and −1.4% along its normal", "values": {"valence_offset_eV": 1.78, "conduction_offset_eV": 0.5, "work_of_separation_J_per_m2": 1.78, "shortest_distance_across_A": 1.97, "interface_dipole_eV": 2.65, "alignment": "staggered (type II), with the lower conduction edge in Ca₂GeO₄ and the higher valence edge in MgGeN₂"}, "standard_errors": {}, "definitions": {"valence_offset_eV": "The film's valence edge less the substrate's.", "conduction_offset_eV": "The film's conduction edge less the substrate's.", "work_of_separation_J_per_m2": "The energy to part the interface into two relaxed slabs, with the film still strained.", "shortest_distance_across_A": "The shortest distance between an atom of the substrate and one of the film.", "interface_dipole_eV": "How far joining raises the film's levels against the substrate's, from where a common vacuum level puts them."}, "search": ["the learned potential PET-MAD, with D3's dispersion, relaxed 32 placings, and has a work of separation of 1.87 J/m² for this one", "Ca₂GeO₄ ends, before relaxing and in one cell of its face, in Ca, O₂ at 0.6 Å, GeO at 1.4 Å, O at 2.0 Å", "MgGeN₂ ends, before relaxing and in one cell of its face, in MgGeN₂, MgGeN₂ at 1.0 Å, MgGeN₂ at 2.9 Å"], "other_endings": [], "bonding": "shortest distance across 1.97 Å (Ge–O, the film's atom first); contacts within 1.17 times their covalent radii and 0.7 Å of both atoms' shortest: Ge–O 2.8 per nm² at 1.97 Å, Mg–O 2.8 per nm² at 2.04 Å, N–Ca 8.5 per nm² at 2.40–2.78 Å, Ge–Ca 2.8 per nm² at 2.66 Å", "structure": {"cell_A": [[5.237, 0.0, 0.0], [0.0, 6.769, 0.0], [0.0, 0.0, 53.76]], "symbols": "Ca O O Ge O O Ca Ca O O Ge O O Ca Ca O O Ge O O Ca Ca O O Ge O O Ca Ca O O Ge O O Ca Ca O O Ge O O Ca Ca O O Ge O O Ca Ca O O Ge O O Ca N Mg Ge N N Ge Mg N N Mg Ge N N Ge Mg N N Mg Ge N N Ge Mg N N Mg Ge N N Ge Mg N N Mg Ge N N Ge Mg N N Mg Ge N N Ge Mg N N Mg Ge N N Ge Mg N", "substrate_atoms": 56, "positions_from_the_learned_potential_A": [[2.79, 1.69, 6.77], [3.72, 3.6, 7.15], [3.72, 6.56, 7.16], [3.05, 5.08, 7.86], [1.34, 5.08, 8.06], [1.48, 1.69, 8.47], [0.05, 6.72, 8.97], [0.05, 3.43, 8.96], [3.82, 5.07, 9.49], [4.01, 1.69, 9.98], [2.27, 1.69, 10.09], [1.5, 3.08, 10.84], [1.5, 0.3, 10.85], [2.6, 5.08, 11.43], [5.2, 1.69, 12.11], [4.11, 3.68, 12.75], [4.11, 6.48, 12.75], [4.88, 5.08, 13.52], [1.39, 5.08, 13.56], [1.11, 1.69, 14.09], [2.62, 0.0, 14.62], [2.62, 3.38, 14.62], [4.13, 5.08, 15.14], [3.85, 1.69, 15.67], [0.36, 1.69, 15.71], [1.13, 3.09, 16.48], [1.13, 0.29, 16.48], [0.04, 5.08, 17.12], [2.66, 1.69, 17.79], [3.75, 3.68, 18.43], [3.75, 6.48, 18.43], [2.98, 5.08, 19.2], [1.23, 5.08, 19.24], [1.51, 1.69, 19.76], [0.0, 0.0, 20.29], [0.0, 3.38, 20.29], [3.73, 5.08, 20.82], [4.0, 1.69, 21.35], [2.26, 1.69, 21.39], [1.49, 3.09, 22.16], [1.49, 0.29, 22.16], [2.58, 5.08, 22.8], [5.23, 1.69, 23.48], [4.12, 3.66, 24.03], [4.13, 6.48, 24.04], [4.89, 5.07, 24.75], [1.39, 5.06, 24.92], [1.16, 1.72, 25.58], [2.66, 0.02, 25.98], [2.67, 3.34, 25.96], [4.07, 5.06, 26.33], [3.94, 1.7, 26.91], [0.4, 1.62, 27.19], [1.12, 3.05, 28.08], [1.11, 0.14, 27.85], [5.0, 5.05, 28.23], [1.11, 1.65, 46.99], [4.35, 1.56, 46.89], [4.39, 4.88, 46.5], [0.9, 4.8, 46.68], [3.51, 3.34, 46.2], [1.6, 3.14, 46.15], [1.62, 6.67, 46.13], [3.73, 6.5, 45.99], [1.14, 3.12, 44.29], [4.24, 3.21, 44.16], [4.3, 6.65, 44.15], [0.91, 6.76, 44.09], [3.52, 1.41, 43.47], [1.64, 1.56, 43.4], [1.62, 4.93, 43.36], [3.76, 5.07, 43.28], [1.13, 1.69, 41.6], [4.24, 1.54, 41.52], [4.28, 4.93, 41.48], [0.92, 4.79, 41.39], [3.54, 3.38, 40.77], [1.67, 3.24, 40.69], [1.62, 6.63, 40.64], [3.75, 6.48, 40.56], [1.13, 3.09, 38.9], [4.24, 3.25, 38.82], [4.29, 6.62, 38.77], [0.92, 6.76, 38.68], [3.54, 1.4, 38.07], [1.67, 1.55, 37.98], [1.63, 4.92, 37.94], [3.75, 5.07, 37.85], [1.13, 1.69, 36.19], [4.24, 1.54, 36.11], [4.28, 4.93, 36.07], [0.92, 4.79, 35.98], [3.54, 3.38, 35.36], [1.67, 3.24, 35.27], [1.62, 6.63, 35.23], [3.75, 6.48, 35.15], [1.14, 3.09, 33.48], [4.25, 3.2, 33.42], [4.28, 6.63, 33.37], [0.91, 6.76, 33.26], [3.54, 1.4, 32.64], [1.68, 1.54, 32.55], [1.61, 4.93, 32.51], [3.75, 5.03, 32.55], [1.16, 1.68, 30.75], [4.27, 1.49, 30.61], [4.2, 4.97, 30.77], [0.9, 4.81, 30.48], [3.55, 3.4, 29.96], [1.74, 3.24, 29.93], [1.78, 6.69, 29.75], [3.79, 6.43, 29.79]], "relaxed_positions_A": [[2.79, 1.69, 6.77], [3.72, 3.6, 7.15], [3.72, 6.56, 7.16], [3.05, 5.08, 7.86], [1.34, 5.08, 8.06], [1.48, 1.69, 8.47], [0.05, 6.72, 8.97], [0.05, 3.43, 8.96], [3.82, 5.07, 9.49], [4.01, 1.69, 9.98], [2.27, 1.69, 10.09], [1.5, 3.08, 10.84], [1.5, 0.3, 10.85], [2.6, 5.08, 11.43], [5.2, 1.69, 12.11], [4.11, 3.68, 12.75], [4.11, 6.48, 12.75], [4.88, 5.08, 13.52], [1.39, 5.08, 13.56], [1.11, 1.69, 14.09], [2.62, 0.0, 14.62], [2.62, 3.38, 14.62], [4.13, 5.08, 15.14], [3.85, 1.69, 15.67], [0.36, 1.69, 15.71], [1.13, 3.09, 16.48], [1.13, 0.29, 16.48], [0.04, 5.08, 17.12], [2.66, 1.69, 17.79], [3.75, 3.68, 18.43], [3.75, 6.48, 18.43], [2.98, 5.08, 19.2], [1.23, 5.08, 19.24], [1.51, 1.69, 19.76], [0.0, 0.0, 20.29], [0.0, 3.38, 20.29], [3.73, 5.08, 20.82], [4.0, 1.69, 21.35], [2.26, 1.69, 21.39], [1.49, 3.09, 22.16], [1.49, 0.29, 22.16], [2.58, 5.08, 22.8], [5.23, 1.69, 23.49], [4.12, 3.66, 24.02], [4.13, 6.48, 24.03], [4.89, 5.07, 24.75], [1.38, 5.07, 24.92], [1.17, 1.72, 25.57], [2.66, 0.02, 25.98], [2.67, 3.35, 25.96], [4.07, 5.06, 26.33], [3.94, 1.7, 26.89], [0.4, 1.62, 27.18], [1.13, 3.05, 28.06], [1.11, 0.14, 27.84], [5.01, 5.05, 28.24], [1.11, 1.65, 46.99], [4.35, 1.56, 46.89], [4.39, 4.88, 46.5], [0.9, 4.8, 46.68], [3.51, 3.35, 46.2], [1.6, 3.14, 46.15], [1.62, 6.68, 46.13], [3.73, 6.5, 45.99], [1.14, 3.12, 44.29], [4.25, 3.21, 44.16], [4.3, 6.65, 44.14], [0.91, 6.76, 44.08], [3.52, 1.41, 43.47], [1.64, 1.56, 43.39], [1.63, 4.93, 43.36], [3.76, 5.08, 43.28], [1.13, 1.69, 41.6], [4.25, 1.54, 41.52], [4.28, 4.94, 41.48], [0.92, 4.79, 41.39], [3.54, 3.38, 40.77], [1.67, 3.24, 40.68], [1.63, 6.63, 40.64], [3.75, 6.48, 40.55], [1.13, 3.1, 38.9], [4.24, 3.25, 38.81], [4.29, 6.62, 38.77], [0.92, 6.77, 38.68], [3.54, 1.41, 38.06], [1.67, 1.55, 37.98], [1.63, 4.92, 37.93], [3.75, 5.08, 37.85], [1.13, 1.69, 36.19], [4.25, 1.54, 36.11], [4.28, 4.94, 36.06], [0.92, 4.79, 35.98], [3.54, 3.38, 35.36], [1.67, 3.24, 35.27], [1.63, 6.63, 35.22], [3.75, 6.48, 35.14], [1.14, 3.09, 33.47], [4.25, 3.2, 33.42], [4.28, 6.63, 33.36], [0.92, 6.76, 33.25], [3.55, 1.4, 32.63], [1.68, 1.54, 32.55], [1.61, 4.92, 32.5], [3.75, 5.03, 32.55], [1.15, 1.69, 30.74], [4.27, 1.5, 30.6], [4.2, 4.97, 30.77], [0.91, 4.81, 30.47], [3.56, 3.4, 29.94], [1.74, 3.24, 29.92], [1.79, 6.69, 29.75], [3.8, 6.43, 29.78]], "largest_force_eV_per_A": 0.075}, "run_times": ["structure search with the learned potential PET-MAD and D3 (112 atoms): 212 s on 16 vCPUs (Intel Xeon).", "r²SCAN+rVV10 potentials and edges of a bulk crystal in our DFT code, 2 runs (16 to 28 atoms): 8 to 9 s each on 16 vCPUs (AMD EPYC).", "HSE06 band edges of a bulk crystal in our DFT code (28 atoms): 22 s on 60 vCPUs (AMD EPYC).", "HSE06 band edges of a bulk crystal in our DFT code (16 atoms): 14 s on 16 vCPUs (AMD EPYC).", "r²SCAN+rVV10 relaxation of a slab in our DFT code, 3 runs (56 to 112 atoms): 92 to 414 s each on 16 vCPUs (AMD EPYC, Intel Xeon).", "r²SCAN+rVV10 single point of a slab in our DFT code, 3 runs (56 to 112 atoms): 35 to 160 s each on 16 vCPUs (AMD EPYC, Intel Xeon)."]}